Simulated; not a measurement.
{"reaction": "TaH2(CH3)Cl2 + SiH4 → TaH3Cl2 + SiH3CH3", "what": "Exchange of ligands in the gas: CH3 on Ta changes places with H on the Si of SiH4.", "about": "One reaction of two uncharged molecules in the gas. The first is a precursor for atomic layer or chemical vapour deposition, a fragment of one or the product of its earlier exchanges, and the other a co-reactant, etchant, by-product or radical that it may meet. Such reactions run where doses overlap, and are only analogues of those on a surface. The reaction was listed by rule, so the same pair may react faster in another way, and its molecules may never have been made. Each is taken as a monomer, though some, such as BH3 and many of Al's, dimerise. Formulas show which atoms are joined, and no multiple bonds.", "method": {"program": "PySCF 2.15.1, in Gaussian basis sets with density fitting. Elements beyond Kr have scalar-relativistic core potentials, and lighter ones no relativity.", "search": "The learned potential OrbMol-v2 searched each molecule's shapes, conformers and spins. It sought the path from random guesses with the bonds half made, and by drawing the free molecules together, and followed each saddle down on both sides. Isomers of one complex are taken to interconvert freely.", "structures": "The lowest few forms of each molecule and the lowest path's saddles were relaxed in ωB97X-D3(BJ), in def2-TZVP with def2-SVP on C and H. So were that path's intermediates, and the reactants' complex and the deepest one where the potential binds them by over 34 kJ/mol, in one whole spin. That functional also gave the harmonic vibrations (by finite differences), the dipoles, the Mayer bond orders and the Hirshfeld charges, whose free atoms are spherical, spin-restricted Hartree–Fock ones.", "energies": "Single points on those structures in def2-TZVPD, with no counterpoise correction. ωB97M-V is the main method, and each molecule has the spin that is lowest in it. Open shells are unrestricted, and so is a singlet saddle, pair's complex or molecule with a partly filled d shell, where ωB97X-D3(BJ) finds that lower. Those states were tested for stability only in that functional, from which the others start. The d⁰ molecules of Cr, Ru and Os were tested too, unless a doubt says otherwise, but are taken as open shells only where all four functionals prefer that by 8 kJ/mol or more, since exact exchange favours it. Other singlet molecules are restricted and untested. r²SCAN has no exact exchange, and usually puts barriers too low. Spin–orbit coupling is left out, but for the levels of free O, OH and halogen atoms, which are from separate first-order PBE0 runs in our DFT code.", "CCSD(T)": "On restricted Hartree–Fock orbitals with a frozen core, in def2-TZVPP, plus MP2's change on going to def2-QZVPP. It isn't extrapolated to a complete basis. Transition metals' outer s and p shells, and the d shells of Ga to Br and In to I, are correlated in these valence bases with no counterpoise correction, which overbinds their saddles and complexes (by up to 26 kJ/mol, or 39%, in a few tests in MP2).", "thermal_terms": "Ideal gases at 1 bar, of rigid rotors with unscaled harmonic vibrations, each in one conformer. The entropy of modes under about 100 cm⁻¹ is damped by Grimme's formula. All the methods share these terms.", "rates": "Transition-state theory from the free reactants over each saddle, with Eckart's tunnelling. That is in series with their meeting, as hard spheres 5 Å across, and with the products' parting, by detailed balance with such a meeting (or for a single product, with its falling apart at kT/h). They're forward rates, in the limit of high pressure, with any complex in a steady state. An error of 10 kJ/mol changes one eightfold at 300 °C. The shared entropies' error can be tenfold too, and isn't in the spread."}, "known_errors": ["Against measurements on small molecules, ωB97M-V missed three of our five marks. Its reaction enthalpies are off by 7 kJ/mol on average (8%) in 27 cases with no transition metal, which passed, and by 20 (24%) in 14 with one, which missed. Its 16 rates of abstraction are off threefold on average, which passed. Its 12 other rates are off twentyfold, and their changes between like cases by 106%, which missed. The worst are its only two of transition metals: Ti(NMe2)4 with NH3 is ten million times too slow, for no known reason, and Fe(CO)4 with H2, which changes spin, 20,000 times too fast. Its 20 activation energies are off by 7 kJ/mol (42%), which missed. In that order CCSD(T), which lacks that Ti case, is off by 6%, 16%, elevenfold, eightfold and 21%. Four more cases have no calculated rate. Nearly all the rates are of silanes and germanes, and none is of Mo, W, Ru, Rh or Ir, nor of an exchange between centres, a silylation, an addition to an oxo or a transfer of O.", "In 47 random cases with a rate, most of them small, a separate search from other random starts gave one over ten times higher in 1 (2%), by 300,000 times, and over ten times lower in 2.", "DFT refines only the potential's lowest saddle for a stage, unless that fails. "], "molecules": {"TaH2(CH3)Cl2": {"spin": "singlet", "reacting_bonds": ["Ta–C 2.12 Å, order 1.11"], "charges_e": ["Ta +0.59"], "dipole_D": 1.86, "symmetry_number": 2}, "SiH4": {"spin": "singlet", "reacting_bonds": ["Si–H 1.48 Å, order 0.96"], "charges_e": ["Si +0.29"], "dipole_D": 0.0, "symmetry_number": 12}, "TaH3Cl2": {"spin": "singlet", "reacting_bonds": ["Ta–H 1.73 Å, order 0.95"], "charges_e": ["Ta +0.52"], "dipole_D": 1.25, "symmetry_number": 2}, "SiH3CH3": {"spin": "singlet", "reacting_bonds": ["Si–C 1.87 Å, order 1.10"], "charges_e": ["Si +0.31"], "dipole_D": 0.83, "symmetry_number": 3}}, "reaction_enthalpy_at_298_K_kJ_mol": {"ωB97M-V": -4.8, "PW6B95-D3(BJ)": 2.5, "PBE0-D3(BJ)": -1.0, "r²SCAN-D4": 7.3, "CCSD(T)": -3.5, "range": "12.1 kJ/mol, of values near zero", "signs": "differ"}, "of_which_zero_point_kJ_mol": 3.1, "reaction_entropy_at_298_K_J_mol_K": 13.2, "ωB97M-V_reaction_free_energy_at_1_bar_kJ_mol": {"100 °C": -10.2, "200 °C": -12.2, "300 °C": -14.4, "400 °C": -16.5}, "paths": [{"whole_spin": "singlet", "tries": 192, "path": "The lowest found. A lower one may exist.", "stages": [{"saddle_between": "the reactants' complex and the products' complex, by descents in DFT", "imaginary_mode_cm-1": "203i", "enthalpy_over_the_free_reactants_at_298_K_kJ_mol": {"ωB97M-V": 82.1, "PW6B95-D3(BJ)": 76.0, "PBE0-D3(BJ)": 73.0, "r²SCAN-D4": 85.1, "CCSD(T)": 79.5, "range": "12.1 kJ/mol, 15% of their mean size", "signs": "agree"}, "of_which_zero_point_kJ_mol": 15.1, "entropy_at_298_K_J_mol_K": -161.7, "parting": ["Ta–C 2.41 Å, order 0.41", "Si–H 1.86 Å, order 0.25"], "forming": ["Ta–H 1.78 Å, order 0.65", "Si–C 2.03 Å, order 0.77"], "other_bonds_between_the_two": ["Ta–Si 2.93 Å, order 0.33"], "charge_on_the_first_reactants_atoms_e": 0.08, "structure_Å": "Ta 0.00 0.00 0.00; C -1.55 -0.96 1.58; H -1.28 0.09 1.83; H -2.55 -0.96 1.15; H -1.61 -1.38 2.60; Cl -1.79 1.40 -0.50; Cl 1.74 0.67 -1.26; H -0.43 -1.39 -0.95; H 0.88 0.10 1.51; Si -0.54 -2.66 1.11; H 0.34 -2.89 2.28; H -1.82 -3.39 1.40; H 0.80 -1.49 0.55; H -0.06 -3.42 -0.07"}], "lowest_complexes_found": [{"what": "the products' complex", "enthalpy_over_the_free_reactants_at_298_K_kJ_mol": {"ωB97M-V": -30.6, "PW6B95-D3(BJ)": -38.8, "PBE0-D3(BJ)": -43.7, "r²SCAN-D4": -28.1, "range": "15.6 kJ/mol, 44% of their mean size", "signs": "agree"}, "entropy_at_298_K_J_mol_K": -153.2, "parting": ["Ta–C 4.03 Å, order 0.00", "Si–H 2.12 Å, order 0.16"], "forming": ["Ta–H 1.77 Å, order 0.76", "Si–C 1.85 Å, order 1.15"], "other_bonds_between_the_two": ["Ta–Si 2.64 Å, order 0.49", "Ta–H 2.04 Å, order 0.25", "Ta–H 2.04 Å, order 0.25"], "charge_on_the_first_reactants_atoms_e": -0.16}]}], "rates": {"°C": [100, 200, 300, 400], "log10_rate_constant_cm3_per_molecule_and_s": {"ωB97M-V": [-26.3, -23.7, -22.0, -20.8], "PW6B95-D3(BJ)": [-25.5, -23.1, -21.5, -20.3], "PBE0-D3(BJ)": [-25.1, -22.7, -21.2, -20.1], "r²SCAN-D4": [-26.8, -24.1, -22.3, -21.0], "CCSD(T)": [-26.0, -23.4, -21.8, -20.6], "range": [1.7, 1.4, 1.1, 0.9]}, "ωB97M-V_log10_chance_per_collision": [-17.0, -14.4, -12.7, -11.5], "ωB97M-V_limited_at_300_°C_by": "a saddle", "ωB97M-V_tunnelling_factor_at_the_highest_saddle": [1.0, 1.0, 1.0, 1.0]}, "run_times": ["search over shapes, conformers and spins, with the learned potential OrbMol-v2, 4 runs (5 to 9 atoms): 13 to 25 s each on 4 vCPUs (AMD EPYC, Intel Xeon).", "ωB97X-D3(BJ) relaxations and vibrations, and single points in four functionals, in PySCF, 3 runs (6 to 9 atoms): 126 to 526 s each on 8 vCPUs (AMD EPYC, Intel Xeon).", "search for forms with the ligands in other places, with the learned potential OrbMol-v2, 2 runs (6 to 9 atoms): 18 to 32 s each on 4 vCPUs (AMD EPYC, Intel Xeon).", "ωB97X-D3(BJ) relaxations and vibrations, and single points in four functionals, in PySCF, 3 runs (5 to 8 atoms): 24 to 171 s each on 4 vCPUs (AMD EPYC).", "search for a reaction's path, with the learned potential OrbMol-v2, 2 runs (14 atoms): 162 to 521 s each on 16 vCPUs (AMD EPYC, Intel Xeon).", "ωB97X-D3(BJ) saddle search and vibrations, and single points in four functionals, in PySCF (14 atoms): 1,683 s on 8 vCPUs (AMD EPYC).", "ωB97X-D3(BJ) relaxation of a complex, its vibrations, and single points in four functionals, in PySCF (14 atoms): 896 s on 8 vCPUs (AMD EPYC).", "CCSD(T) in a triple-zeta basis, and MP2 in that and a quadruple-zeta one, in PySCF (14 atoms): 3,104 s on 16 vCPUs (AMD EPYC).", "CCSD(T) in a triple-zeta basis, and MP2 in that and a quadruple-zeta one, in PySCF, 2 runs (6 to 9 atoms): 83 to 543 s each on 8 vCPUs (AMD EPYC).", "CCSD(T) in a triple-zeta basis, and MP2 in that and a quadruple-zeta one, in PySCF, 2 runs (5 to 8 atoms): 38 to 39 s each on 4 vCPUs (AMD EPYC)."]}